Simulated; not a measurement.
{"series": "The cleavage of fcc Cu, with Ca on Cu sites, 1 in 4 cells", "what_changes": "the plane", "about": "These values are gathered from the members' own records, and the series may have further members that aren't given here. A pair of members is compared in the methods that have both. The methods disagree on it if two put it in opposite orders, each by more than any stated margin, and it's otherwise too close to tell if one is within that margin. Signs are counted likewise. A percentage is null where the mean size is within the margin. Agreement between methods doesn't show that they're right.", "quantities": [{"quantity": "the change in the relaxed work of separation, in eV for each guest", "methods_and_checks": ["The work of separation is the energy to part the crystal at a cut, per unit area, and so is the sum of the two new faces' energies. The rigid one moves the two sides apart with no atom relaxed, and the traction is its slope with the opening. The relaxed work's change for each guest is the guest's energy on the new face less that in the crystal, which is the segregation energy in Rice and Wang's theory of embrittlement. A negative one weakens the crystal. The number of guests is fixed, as in a fast fracture, and every cell is neutral. r²SCAN relaxed a member in VASP 6.6.1 (a patched build), and any other functional is a single point on its structures, strained to its own lattice but for HSE06 and r²SCAN+rVV10. On the cases calculated so far, the main method missed its check against published measurements, most of them taken from abstracts or at second hand: against solutes' measured enthalpies of segregation to elements' surfaces, the sign was right in 63 of 69. The size was off by 85% (0.33 eV) at the median of 30, and typically 1.7 times the measured one, and the order was right in 87% of the pairs whose measurements differ by over 30%."], "members": [{"member": "(1 1 1)", "r2SCAN": -2.76, "PBEsol": -2.61, "RPBE": -2.16, "r2SCAN+rVV10": -2.84}, {"member": "(1 0 0)", "r2SCAN": -2.68, "PBEsol": -2.58, "RPBE": -2.1, "r2SCAN+rVV10": -2.81}], "agreement": {"margin": 0.03, "all methods": {"on_each_member's_sign": {"agree": 2, "disagree": 0}, "on_each_pair's_order": {"agree": 0, "disagree": 0, "too_close_to_tell": 1}}, "PBEsol against r2SCAN": {"on_each_member's_sign": {"agree": 2, "disagree": 0}, "on_each_pair's_order": {"agree": 0, "disagree": 0, "too_close_to_tell": 1}, "mean_difference": 0.125, "mean_absolute_difference_as_percent_of_the_mean_size": 4.6, "mean_absolute_difference_in_changes_between_members_as_percent_of_their_mean_size": 62.5}, "RPBE against r2SCAN": {"on_each_member's_sign": {"agree": 2, "disagree": 0}, "on_each_pair's_order": {"agree": 1, "disagree": 0}, "mean_difference": 0.59, "mean_absolute_difference_as_percent_of_the_mean_size": 21.7, "mean_absolute_difference_in_changes_between_members_as_percent_of_their_mean_size": 25.0}, "r2SCAN+rVV10 against r2SCAN": {"on_each_member's_sign": {"agree": 2, "disagree": 0}, "on_each_pair's_order": {"agree": 0, "disagree": 0, "too_close_to_tell": 1}, "mean_difference": -0.105, "mean_absolute_difference_as_percent_of_the_mean_size": 3.9, "mean_absolute_difference_in_changes_between_members_as_percent_of_their_mean_size": 62.5}}}, {"quantity": "the change in the peak of the rigid traction, in per cent", "methods_and_checks": ["The work of separation is the energy to part the crystal at a cut, per unit area, and so is the sum of the two new faces' energies. The rigid one moves the two sides apart with no atom relaxed, and the traction is its slope with the opening. The relaxed work's change for each guest is the guest's energy on the new face less that in the crystal, which is the segregation energy in Rice and Wang's theory of embrittlement. A negative one weakens the crystal. The number of guests is fixed, as in a fast fracture, and every cell is neutral. r²SCAN relaxed a member in VASP 6.6.1 (a patched build), and any other functional is a single point on its structures, strained to its own lattice but for HSE06 and r²SCAN+rVV10. On the cases calculated so far, the main method missed its check against published measurements, most of them taken from abstracts or at second hand: against solutes' measured enthalpies of segregation to elements' surfaces, the sign was right in 63 of 69. The size was off by 85% (0.33 eV) at the median of 30, and typically 1.7 times the measured one, and the order was right in 87% of the pairs whose measurements differ by over 30%."], "members": [{"member": "(1 1 1)", "r2SCAN": -24.1, "PBEsol": -23.0, "RPBE": -23.5, "r2SCAN+rVV10": -22.7}, {"member": "(1 0 0)", "r2SCAN": -23.2, "PBEsol": -23.8, "RPBE": -24.5, "r2SCAN+rVV10": -22.4}], "agreement": {"margin": 1.0, "all methods": {"on_each_member's_sign": {"agree": 2, "disagree": 0}, "on_each_pair's_order": {"agree": 0, "disagree": 0, "too_close_to_tell": 1}}, "PBEsol against r2SCAN": {"on_each_member's_sign": {"agree": 2, "disagree": 0}, "on_each_pair's_order": {"agree": 0, "disagree": 0, "too_close_to_tell": 1}, "mean_difference": 0.25, "mean_absolute_difference_as_percent_of_the_mean_size": 3.6, "mean_absolute_difference_in_changes_between_members_as_percent_of_their_mean_size": null}, "RPBE against r2SCAN": {"on_each_member's_sign": {"agree": 2, "disagree": 0}, "on_each_pair's_order": {"agree": 0, "disagree": 0, "too_close_to_tell": 1}, "mean_difference": -0.35, "mean_absolute_difference_as_percent_of_the_mean_size": 4.0, "mean_absolute_difference_in_changes_between_members_as_percent_of_their_mean_size": null}, "r2SCAN+rVV10 against r2SCAN": {"on_each_member's_sign": {"agree": 2, "disagree": 0}, "on_each_pair's_order": {"agree": 0, "disagree": 0, "too_close_to_tell": 1}, "mean_difference": 1.1, "mean_absolute_difference_as_percent_of_the_mean_size": 4.7, "mean_absolute_difference_in_changes_between_members_as_percent_of_their_mean_size": null}}}]}